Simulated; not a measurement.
{"formula": "BaScF5", "space_group": "C2/c", "property": "lattice thermal conductivity", "of": {"temperature_K": 300}, "method": {"name": "harmonic phonons by finite displacements in r²SCAN", "program": "Our DFT code for the forces and phonopy 4.13 for the interpolation, with our own scripts for the force constants and sums", "known_error": "In our tests of r²SCAN, 11 of 136 crystals with a measured structure had an imaginary mode, and in 7 crystals whose lowest mode was at 20i to 73i cm⁻¹, VASP's lay within 9 cm⁻¹ of it."}, "notes": ["Wavevectors q are in the reciprocal axes of the conventional cell. After ≡ comes the shortest equivalent one.", "The remaining notes are on the crystal's structure and ground state.", "The gap of a halide in r²SCAN is typically 25 to 35% too narrow, by our tests."], "caution": "Some of these results are doubtful; see the notes after them.", "structure": {"cell": {"a": 4.478, "b": 15.321, "c": 5.557, "beta": 91.59}, "sites": [["Ba", "4e", 0, 0.1666, 0.25], ["Sc", "4e", 0, 0.4272, 0.25], ["F", "4e", 0, 0.8793, 0.25], ["F", "8f", 0.0099, 0.3236, 0.0133], ["F", "8f", 0.2283, 0.4751, 0.5822]], "relaxed_in": "r²SCAN", "starting_structure": "a guess, made by putting other elements into another crystal's structure, and relaxing or resizing it with learned potentials"}, "values": {"conductivity_W_per_m_K": null}, "ground_state": {"method": "r²SCAN", "program": "our DFT code", "energy_above_hull_meV_per_atom": 32, "magnetic_order": "none"}, "notes_on_the_results": {"notes": ["No conductivity was calculated, since the Boltzmann equation needs every phonon to be real.", "There are imaginary modes at 4 of the 6 wavevectors that were calculated. The lowest calculated mode is 134i cm⁻¹ at the zone-boundary point q = (1, 0, 0) ≡ (0, 1, 0). It has 62% of its kinetic energy on F and 35% on Sc, and moves the atoms mostly along a. F moves furthest. So the crystal would distort at 0 K, unless zero-point motion prevents it. Heat can make such a structure stable, which harmonic phonons can't show."]}, "run_times": {"this_property": ["Our DFT code, r²SCAN single point, 101 runs: from 13 s (14 atoms, 48 k-points) to 32 s (28 atoms, 24 k-points) on 4 vCPUs (AMD EPYC), summing to 41 min.", "Our DFT code, r²SCAN DFPT permittivity and Born charges with their ground state (14 atoms, 48 k-points, further k-points of its own for the field's response): 10 s on 16 vCPUs (AMD EPYC).", "phonopy, phonon spectrum and thermal properties from given force constants (14 atoms): 7 s on 4 vCPUs (AMD EPYC).", "phonopy, phonon density of states from given force constants (14 atoms): 4 s on 4 vCPUs (AMD EPYC).", "Together these used 2.8 vCPU-hours."]}}